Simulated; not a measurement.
{"series": "Ordered monolayers: R–SH → RS* + ½ H₂; bare Rh(111); 4.60 molecules per nm²", "what_changes": "the tail", "about": "These values are gathered from the members' own records, and the series may have further members that aren't given here. A pair of members is compared in the methods that have both. The methods disagree on it if two put it in opposite orders, each by more than any stated margin, and it's otherwise too close to tell if one is within that margin. Signs are counted likewise. A percentage is null where the mean size is within the margin. Agreement between methods doesn't show that they're right.", "quantities": [{"quantity": "the energy of the equation, per molecule, in eV", "methods_and_checks": ["Plane-wave PAW DFT in VASP 6.6.1, at 0 K with no vibrations. rev-vdW-DF2 relaxed the structures, and r²SCAN+rVV10, optB88-vdW and BEEF-vdW are single points on those. These calculations missed our marks against measured monolayers, as their changes of work function are off by 69 to 87%, mostly too negative, and their energies are unchecked. A second, harder search of 55 random layers found a packing over 0.1 eV lower for 3 of them, by up to 0.3 eV (16%). It moved their changes of work function, which depend strongly on the packing, by about 0.14 eV (12%) on average, and by up to 1.6 eV."], "members": [{"member": "R = ethyl", "rev-vdW-DF2": -2.02, "r²SCAN+rVV10": -2.19, "optB88-vdW": -2.02, "BEEF-vdW": -1.56}, {"member": "R = butyl", "rev-vdW-DF2": -2.2, "r²SCAN+rVV10": -2.38, "optB88-vdW": -2.27, "BEEF-vdW": -1.7}, {"member": "R = phenyl", "rev-vdW-DF2": -2.05, "r²SCAN+rVV10": -2.31, "optB88-vdW": -2.08, "BEEF-vdW": -1.5}, {"member": "R = benzyl", "rev-vdW-DF2": -2.2, "r²SCAN+rVV10": -2.41, "optB88-vdW": -2.3, "BEEF-vdW": -1.63}, {"member": "R = octyl", "rev-vdW-DF2": -2.55, "r²SCAN+rVV10": -2.75, "optB88-vdW": -2.76, "BEEF-vdW": -1.96}, {"member": "R = 11-aminoundecyl", "rev-vdW-DF2": -2.85, "r²SCAN+rVV10": -3.11, "optB88-vdW": -3.17, "BEEF-vdW": -2.14}, {"member": "R = 11-hydroxyundecyl", "rev-vdW-DF2": -2.9, "r²SCAN+rVV10": -3.15, "optB88-vdW": -3.2, "BEEF-vdW": -2.16}, {"member": "R = undec-10-enyl", "rev-vdW-DF2": -2.78, "r²SCAN+rVV10": -2.99, "optB88-vdW": -3.07, "BEEF-vdW": -2.15}, {"member": "R = undecyl", "rev-vdW-DF2": -2.83, "r²SCAN+rVV10": -3.03, "optB88-vdW": -3.14, "BEEF-vdW": -2.18}, {"member": "R = 12,12,12-trifluorododecyl", "rev-vdW-DF2": -2.92, "r²SCAN+rVV10": -3.17, "optB88-vdW": -3.3, "BEEF-vdW": -2.28}, {"member": "R = biphenyl-4-yl", "rev-vdW-DF2": -2.36, "r²SCAN+rVV10": -2.62, "optB88-vdW": -2.52, "BEEF-vdW": -1.66}, {"member": "R = dodecyl", "rev-vdW-DF2": -2.92, "r²SCAN+rVV10": -3.12, "optB88-vdW": -3.27, "BEEF-vdW": -2.27}, {"member": "R = octadecyl", "rev-vdW-DF2": -3.42, "r²SCAN+rVV10": -3.62, "optB88-vdW": -3.98, "BEEF-vdW": -2.69}], "agreement": {"margin": 0.1, "all methods": {"on_each_member's_sign": {"agree": 13, "disagree": 0}, "on_each_pair's_order": {"agree": 57, "disagree": 0, "too_close_to_tell": 21}}, "r²SCAN+rVV10 against rev-vdW-DF2": {"on_each_member's_sign": {"agree": 13, "disagree": 0}, "on_each_pair's_order": {"agree": 62, "disagree": 0, "too_close_to_tell": 16}, "mean_difference": -0.219, "mean_absolute_difference_as_percent_of_the_mean_size": 8.4, "mean_absolute_difference_in_changes_between_members_as_percent_of_their_mean_size": 7.6}, "optB88-vdW against rev-vdW-DF2": {"on_each_member's_sign": {"agree": 13, "disagree": 0}, "on_each_pair's_order": {"agree": 64, "disagree": 0, "too_close_to_tell": 14}, "mean_difference": -0.237, "mean_absolute_difference_as_percent_of_the_mean_size": 9.1, "mean_absolute_difference_in_changes_between_members_as_percent_of_their_mean_size": 38.3}, "BEEF-vdW against rev-vdW-DF2": {"on_each_member's_sign": {"agree": 13, "disagree": 0}, "on_each_pair's_order": {"agree": 59, "disagree": 0, "too_close_to_tell": 19}, "mean_difference": 0.625, "mean_absolute_difference_as_percent_of_the_mean_size": 23.9, "mean_absolute_difference_in_changes_between_members_as_percent_of_their_mean_size": 21.1}}}, {"quantity": "the change of work function, in eV", "methods_and_checks": ["Plane-wave PAW DFT in VASP 6.6.1, at 0 K with no vibrations. rev-vdW-DF2 relaxed the structures, and r²SCAN+rVV10, optB88-vdW and BEEF-vdW are single points on those. These calculations missed our marks against measured monolayers, as their changes of work function are off by 69 to 87%, mostly too negative, and their energies are unchecked. A second, harder search of 55 random layers found a packing over 0.1 eV lower for 3 of them, by up to 0.3 eV (16%). It moved their changes of work function, which depend strongly on the packing, by about 0.14 eV (12%) on average, and by up to 1.6 eV."], "members": [{"member": "R = ethyl", "rev-vdW-DF2": -1.76, "r²SCAN+rVV10": -1.7, "optB88-vdW": -1.72, "BEEF-vdW": -1.54}, {"member": "R = butyl", "rev-vdW-DF2": -1.74, "r²SCAN+rVV10": -1.67, "optB88-vdW": -1.7, "BEEF-vdW": -1.54}, {"member": "R = phenyl", "rev-vdW-DF2": -2.26, "r²SCAN+rVV10": -2.22, "optB88-vdW": -2.21, "BEEF-vdW": -2.05}, {"member": "R = benzyl", "rev-vdW-DF2": -1.63, "r²SCAN+rVV10": -1.56, "optB88-vdW": -1.59, "BEEF-vdW": -1.44}, {"member": "R = octyl", "rev-vdW-DF2": -1.73, "r²SCAN+rVV10": -1.66, "optB88-vdW": -1.69, "BEEF-vdW": -1.54}, {"member": "R = 11-aminoundecyl", "rev-vdW-DF2": -2.46, "r²SCAN+rVV10": -2.42, "optB88-vdW": -2.42, "BEEF-vdW": -2.25}, {"member": "R = 11-hydroxyundecyl", "rev-vdW-DF2": -2.34, "r²SCAN+rVV10": -2.29, "optB88-vdW": -2.29, "BEEF-vdW": -2.12}, {"member": "R = undec-10-enyl", "rev-vdW-DF2": -1.42, "r²SCAN+rVV10": -1.35, "optB88-vdW": -1.38, "BEEF-vdW": -1.22}, {"member": "R = undecyl", "rev-vdW-DF2": -1.73, "r²SCAN+rVV10": -1.67, "optB88-vdW": -1.69, "BEEF-vdW": -1.54}, {"member": "R = 12,12,12-trifluorododecyl", "rev-vdW-DF2": 0.16, "r²SCAN+rVV10": 0.23, "optB88-vdW": 0.21, "BEEF-vdW": 0.37}, {"member": "R = biphenyl-4-yl", "rev-vdW-DF2": -2.27, "r²SCAN+rVV10": -2.23, "optB88-vdW": -2.21, "BEEF-vdW": -2.07}, {"member": "R = dodecyl", "rev-vdW-DF2": -1.73, "r²SCAN+rVV10": -1.67, "optB88-vdW": -1.7, "BEEF-vdW": -1.54}, {"member": "R = octadecyl", "rev-vdW-DF2": -1.73, "r²SCAN+rVV10": -1.66, "optB88-vdW": -1.67, "BEEF-vdW": -1.54}], "agreement": {"margin": 0.3, "all methods": {"on_each_member's_sign": {"agree": 12, "disagree": 0, "too_close_to_tell": 1}, "on_each_pair's_order": {"agree": 49, "disagree": 0, "too_close_to_tell": 29}}, "r²SCAN+rVV10 against rev-vdW-DF2": {"on_each_member's_sign": {"agree": 12, "disagree": 0, "too_close_to_tell": 1}, "on_each_pair's_order": {"agree": 50, "disagree": 0, "too_close_to_tell": 28}, "mean_difference": 0.0592, "mean_absolute_difference_as_percent_of_the_mean_size": 3.4, "mean_absolute_difference_in_changes_between_members_as_percent_of_their_mean_size": 2.2}, "optB88-vdW against rev-vdW-DF2": {"on_each_member's_sign": {"agree": 12, "disagree": 0, "too_close_to_tell": 1}, "on_each_pair's_order": {"agree": 49, "disagree": 0, "too_close_to_tell": 29}, "mean_difference": 0.0446, "mean_absolute_difference_as_percent_of_the_mean_size": 2.5, "mean_absolute_difference_in_changes_between_members_as_percent_of_their_mean_size": 1.5}, "BEEF-vdW against rev-vdW-DF2": {"on_each_member's_sign": {"agree": 12, "disagree": 0, "too_close_to_tell": 1}, "on_each_pair's_order": {"agree": 50, "disagree": 0, "too_close_to_tell": 28}, "mean_difference": 0.202, "mean_absolute_difference_as_percent_of_the_mean_size": 11.4, "mean_absolute_difference_in_changes_between_members_as_percent_of_their_mean_size": 2.1}}}]}